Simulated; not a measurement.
{"formula": "NpCm2N4", "space_group": "Pbam", "property": "Bader charges", "method": {"name": "r²SCAN, with Bader's analysis of the density", "program": "our DFT code", "known_error": "In our tests on over 100 crystals, our DFT code's and VASP's mean charges of an element differed by 0.01 e in the median, and by about 0.3 e at most, in perchlorates, where our DFT code's match a calculation with all the electrons."}, "notes": ["A Bader charge is not an oxidation state: in a salt it's usually smaller, and in an alloy it also counts how the atoms share the space.", "Our own script averages the atoms' charges, and gives any maximum of the density on a bond between two like atoms of a non-metal or metalloid to those atoms.", "The values leave out spin–orbit coupling.", "The remaining notes are on the crystal's structure and ground state.", "Nearly all the compounds of Cm from which the hull is built are copies of like elements' compounds, so a missing competing phase is likelier than usual.", "A partly filled 5f shell has several states in r²SCAN, and a calculation can end in one that is up to 0.1 eV per atom above the lowest, with another gap and another ranking of the magnetic orders.", "The ground state's moments on neptunium are the spins alone, without the orbital moments that spin–orbit coupling brings. The real moments on neptunium, and their order, may be quite different, or they may vanish.", "r²SCAN puts the filled 5f levels of neptunium too high and the empty ones too low, so the real gap may be much wider than r²SCAN's.", "The ground state's two gaps alone don't show whether spin–orbit coupling has inverted the bands.", "With spin–orbit coupling a gap in r²SCAN is usually too narrow, unless the bands are inverted, so it needn't be nearer the real one than the gap without.", "r²SCAN can choose the wrong magnetic order, or give one to a crystal that really has none."], "caution": "The crystal's structure or ground state is in some doubt; see the notes after the results.", "structure": {"cell": {"a": 5.895, "b": 9.884, "c": 3.552}, "sites": [["Np", "2a", 0, 0, 0], ["Cm", "4h", 0.0634, 0.3229, 0.5], ["N", "4g", 0.1377, 0.8098, 0], ["N", "4h", 0.2277, 0.0448, 0.5]], "relaxed_in": "r²SCAN", "starting_structure": "a guess, made by putting other elements into another crystal's structure, with its cell estimated from like compounds, by learned potentials and a fit to DFT's volumes"}, "values": {"mean_charges_e": {"Np": 2.33, "Cm": 1.85, "N": -1.51}, "mean_basin_volumes_Å3": {"Np": 15.0, "Cm": 17.5, "N": 13.4}}, "ground_state": {"method": "r²SCAN", "program": "our DFT code", "energy_above_hull_meV_per_atom": 0, "magnetic_order": "ferromagnetic"}, "notes_on_the_results": {"notes": ["The remaining notes are on the crystal's structure and ground state.", "The gap depends on the magnetic order: on the k-points of the final runs in r²SCAN, an order with opposed spins at +4.5 meV per Np or Cm atom has a gap about 0.5 eV wider than the given order's."]}, "run_times": {"this_property": ["Our DFT code, r²SCAN single point with Bader charges (14 atoms, 192 k-points, spin-polarised): 50 s on 16 vCPUs (Intel Xeon)."]}}